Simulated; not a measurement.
{"material": "Fm-3m Ca(111) on P-3m1 CaCd₂P₂(0001)", "family": "metals on semiconductors and insulators", "design": {"substrate": "CaCd2P2", "film": "Ca", "fit": 1}, "method": "One abrupt interface between two stoichiometric slabs in vacuum, at 0 K, with the film strained to the substrate. Indices are on the axes of each space group's standard setting. Each crystal was relaxed beforehand in r²SCAN+rVV10 in VASP. The learned potential PET-MAD ranked its faces and endings, and with D3 chose the arrangement, and but for magnetic metals and some other magnets set the film's thinning and inner displacements and each slab's far face, which DFT holds as they are. r²SCAN+rVV10 in our DFT code (PAW, 480 eV, dipole correction) relaxed up to 6 Å on each side of the interface, and the same atoms of each slab alone, for up to three pairs of endings. The values are those of the pair with the highest work of separation less the cost of its two cuts, which is the potential's less what the bare slabs gain in DFT. Band edges are those of the unstrained bulk crystals in HSE06, plus any spin–orbit shift from r²SCAN in VASP, lined up by the atoms' potentials in each slab's middle, and followed to the interface along any field there.", "check_against_measurements": {"summary": "The barriers were compared with published measurements on 249 pairs, whatever face was measured and with a pair's two barriers related by its measured gap, and were 0.45 eV off for electrons and 0.53 for holes (root mean square), with the largest misses on wide gaps. Their differences between two substrates under one metal beat predicting none, though for electrons only narrowly without the gaps of over 5 eV, but those between two metals on one substrate didn't: they were 0.44 eV off against 0.38, though 70% of those measured at 0.2 eV or more had the right sign. The works were compared with those of 62 pairs, mostly from liquid drops on ceramics or glass and then raised by 28% (the median by which the solid metals' calculated surface energies exceed their liquids' measured surface tensions), and were 0.76 J/m² too high on average, most of all on nitrides, SiC and diamond, and their differences were worse than predicting none (1.04 against 0.54 J/m²). The dipole is unchecked. Where two metals' barriers were calculated to differ by 0.65 eV or more, the measured difference was typically a third of that, so a ranking of metals is the calculation's, and may not hold in real contacts. The 25 electron barriers that were calculated at 0.6 eV or less, with 1.5 eV or more for holes, were 0.5 eV too low on average. About a fifth of the library was added after this comparison: most of its magnets, ordered alloys and semimetals, every crystal of over 24 atoms, and those with Pr, Nd or a noble gas. Eleven electron barriers with those metals, seven of them Cr's, were then 0.77 eV off, or 0.43 without Cr on BN, which was 2.2 eV too low. Three more were stopped unfinished.", "properties": {"electron barrier": {"bar": "missed, with an error in a change of substrate of 0.63 eV, against a bar of 0.40 and 1.31 for predicting no change", "least_change_taken_as_resolved": "0.65 eV"}, "hole barrier": {"bar": "missed, with an error in a change of substrate of 0.80 eV, against a bar of 0.40 and 1.71 for predicting no change", "least_change_taken_as_resolved": "0.8 eV"}}, "failed": {"a barrier's change between two metals on one substrate": "an error of 0.44 eV, against a bar of 0.40 and 0.38 for predicting no change", "work of separation": "an error in a change of 1.04 J/m², against a bar of 0.45 and 0.54 for predicting no change"}}, "known_limit": "Against measurements of liquid metals on crystals with a gap, this method's works of separation did worse than predicting no change. They are those of ideal, clean faces, and can be many times the measured ones, above all on diamond, SiC and nitrides.", "warnings": ["Nothing tests how far the two crystals would react in time, or whether this interface could be grown. Other faces, endings or oxygen contents can give very different values."], "caution": "Some of these results are doubtful; see the notes after them.", "substrate": {"formula": "CaCd2P2", "space_group": "P-3m1", "lattice_lengths_A": [4.277, 4.277, 7.011], "face": "(0001)", "cells_in_the_ending": 1, "outer_planes_before_relaxing": "Cd, P at 0.9 Å, Ca at 2.5 Å", "on_the_relaxed_bare_face": "each element's outermost atom lies at a depth of 0.0 Å for Cd, 0.6 Å for P and 2.3 Å for Ca", "hse06_gap_eV": 1.62, "r2scan_rvv10_gap_without_spin_orbit_coupling_eV": 1.33, "spin_orbit_coupling_included": true, "bare_ionisation_energy_eV": 4.37, "bare_electron_affinity_eV": 2.75}, "film": {"formula": "Ca", "space_group": "Fm-3m", "lattice_lengths_A": [5.555, 5.555, 5.555], "face": "(111)", "cells_in_the_ending": 1, "outer_planes_before_relaxing": "Ca, Ca at 3.2 Å", "note": "The lattice lengths are the unstrained crystal's, and the bare levels the strained film's.", "bare_work_function_eV": 3.26}, "fit": "9 cells of Ca(111) on 7 of CaCd₂P₂(0001), with [1-10] along [5-4-10], in 110.9 Å² and 176 atoms; the film is strained by −4.0% and −4.0% in the plane and +0.6% along its normal", "values": {"electron_barrier_eV": 1.15, "hole_barrier_eV": 0.47, "work_of_separation_J_per_m2": 1.6, "shortest_distance_across_A": 2.71, "interface_dipole_eV": -0.64}, "standard_errors": {}, "definitions": {"electron_barrier_eV": "The substrate's conduction edge less the Fermi level.", "hole_barrier_eV": "The Fermi level less the substrate's valence edge.", "work_of_separation_J_per_m2": "The energy to part the interface into two relaxed slabs, with the film still strained.", "shortest_distance_across_A": "The shortest distance between an atom of the substrate and one of the film.", "interface_dipole_eV": "How far joining raises the film's levels against the substrate's, from where a common vacuum level puts them."}, "search": ["the learned potential PET-MAD, with D3's dispersion, relaxed 32 placings, and has a work of separation of 1.53 J/m² for this one", "CaCd₂P₂ ends, before relaxing and in one cell of its face, in Cd, P at 0.9 Å, Ca at 2.5 Å"], "other_endings": [], "bonding": "shortest distance across 2.71 Å (Ca–P, the film's atom first); contacts within 1.17 times their covalent radii and 0.7 Å of both atoms' shortest: Ca–P 9.0 per nm² at 2.71–3.31 Å, Ca–Cd 26.1 per nm² at 3.06–3.41 Å, Ca–Ca 2.7 per nm² at 3.33–3.34 Å", "structure": {"cell_A": [[-2.139, 11.113, 0.0], [-8.555, -7.409, 0.0], [0.0, 0.0, 51.2]], "symbols": "Cd P Ca P Cd Cd P Ca P Cd Cd P Ca P Cd Cd P Ca P Cd Cd P Ca P Cd Cd P Ca P Cd Cd P Ca P Cd Cd P Ca P Cd Cd P Ca P Cd Cd P Ca P Cd Cd P Ca P Cd Cd P Ca P Cd Cd P Ca P Cd Cd P Ca P Cd Cd P Ca P Cd Cd P Ca P Cd Cd P Ca P Cd Cd P Ca P Cd Cd P Ca P Cd Cd P Ca P Cd Cd P Ca P Cd Cd P Ca P Cd Cd P Ca P Cd Cd P Ca P Cd Cd P Ca P Cd Cd P Ca P Cd Cd P Ca P Cd Cd P Ca P Cd Ca Ca Ca Ca Ca Ca Ca Ca Ca Ca Ca Ca Ca Ca Ca Ca Ca Ca Ca Ca Ca Ca Ca Ca Ca Ca Ca Ca Ca Ca Ca Ca Ca Ca Ca Ca", "substrate_atoms": 140, "positions_from_the_learned_potential_A": [[-4.28, -2.47, 6.65], [-6.42, -1.23, 7.19], [-6.42, -3.7, 8.97], [-4.28, -2.47, 10.63], [-6.42, -1.23, 11.46], [-4.28, -2.47, 13.4], [-6.42, -1.23, 14.26], [-6.42, -3.7, 15.94], [-4.28, -2.47, 17.62], [-6.42, -1.23, 18.48], [-4.28, -2.47, 20.41], [-6.42, -1.23, 21.27], [-6.42, -3.7, 22.95], [-4.28, -2.47, 24.63], [-6.42, -1.23, 25.49], [-4.28, -2.47, 27.42], [-6.43, -1.24, 28.28], [-6.45, -3.73, 30.02], [-4.31, -2.41, 31.73], [-6.61, -1.34, 32.74], [-6.42, 1.24, 6.65], [-8.56, 2.47, 7.19], [-8.55, 0.0, 8.97], [-6.42, 1.24, 10.63], [-8.55, 2.47, 11.46], [-6.42, 1.23, 13.4], [-8.55, 2.47, 14.26], [-8.55, -0.0, 15.94], [-6.42, 1.23, 17.62], [-8.55, 2.47, 18.48], [-6.42, 1.23, 20.41], [-8.55, 2.47, 21.27], [-8.55, -0.0, 22.95], [-6.42, 1.23, 24.63], [-8.55, 2.47, 25.49], [-6.42, 1.23, 27.42], [-8.54, 2.46, 28.28], [-8.56, -0.0, 30.05], [-6.27, 1.15, 31.75], [-8.37, 2.34, 32.73], [-2.14, 1.24, 6.65], [-4.28, 2.47, 7.19], [-4.28, 0.0, 8.97], [-2.14, 1.24, 10.63], [-4.28, 2.47, 11.46], [-2.14, 1.23, 13.4], [-4.28, 2.47, 14.26], [-4.28, -0.0, 15.94], [-2.14, 1.23, 17.62], [-4.28, 2.47, 18.48], [-2.14, 1.23, 20.41], [-4.28, 2.47, 21.27], [-4.28, -0.0, 22.95], [-2.14, 1.23, 24.63], [-4.28, 2.47, 25.49], [-2.14, 1.23, 27.42], [-4.29, 2.47, 28.23], [-4.26, -0.0, 29.81], [-2.14, 1.23, 31.4], [-5.39, 3.19, 33.44], [-4.28, 4.94, 6.65], [-6.42, 6.18, 7.19], [-6.42, 3.71, 8.97], [-4.28, 4.94, 10.63], [-6.42, 6.17, 11.46], [-4.28, 4.94, 13.4], [-6.42, 6.17, 14.26], [-6.42, 3.7, 15.94], [-4.28, 4.94, 17.62], [-6.42, 6.17, 18.48], [-4.28, 4.94, 20.41], [-6.42, 6.17, 21.27], [-6.42, 3.7, 22.95], [-4.28, 4.94, 24.63], [-6.42, 6.17, 25.49], [-4.28, 4.94, 27.42], [-6.42, 6.17, 28.3], [-6.38, 3.69, 30.01], [-4.2, 4.94, 31.72], [-6.42, 6.17, 32.58], [-8.56, 4.94, 6.65], [-8.56, -4.94, 7.19], [-8.55, -7.41, 8.97], [-8.55, 4.94, 10.63], [-8.55, -4.94, 11.46], [-8.55, 4.94, 13.4], [-8.55, -4.94, 14.26], [0.0, 0.0, 15.94], [-8.55, 4.94, 17.62], [-8.55, -4.94, 18.48], [-8.55, 4.94, 20.41], [-8.55, -4.94, 21.27], [0.0, 0.0, 22.95], [-8.55, 4.94, 24.63], [-8.55, -4.94, 25.49], [-8.55, 4.94, 27.42], [-8.55, -4.93, 28.23], [-0.01, 0.01, 29.81], [-8.59, 4.87, 31.73], [-7.38, -4.34, 33.47], [-8.56, -2.47, 6.65], [-2.14, 6.18, 7.19], [-2.14, 3.71, 8.97], [-8.55, -2.47, 10.63], [-2.14, 6.17, 11.46], [-8.55, -2.47, 13.4], [-2.14, 6.17, 14.26], [-2.14, 3.7, 15.94], [-8.55, -2.47, 17.62], [-2.14, 6.17, 18.48], [-8.55, -2.47, 20.41], [-2.14, 6.17, 21.27], [-2.14, 3.7, 22.95], [-8.55, -2.47, 24.63], [-2.14, 6.17, 25.49], [-8.55, -2.47, 27.42], [-2.14, 6.19, 28.28], [-2.15, 3.69, 29.81], [-8.69, -2.56, 31.75], [-2.12, 6.39, 32.73], [-2.14, 8.65, 6.65], [-2.14, -1.23, 7.19], [-4.28, 7.41, 8.97], [-2.14, 8.64, 10.63], [-2.14, -1.23, 11.46], [-2.14, 8.64, 13.4], [-2.14, -1.23, 14.26], [-4.28, 7.41, 15.94], [-2.14, 8.64, 17.62], [-2.14, -1.23, 18.48], [-2.14, 8.64, 20.41], [-2.14, -1.23, 21.27], [-4.28, 7.41, 22.95], [-2.14, 8.64, 24.63], [-2.14, -1.23, 25.49], [-2.14, 8.64, 27.42], [-2.14, -1.25, 28.23], [-4.29, 7.45, 30.01], [-2.14, 8.8, 31.74], [-4.33, 8.57, 33.46], [-8.54, -5.77, 44.55], [-7.82, 2.05, 41.37], [-9.39, 3.56, 38.23], [-1.75, 8.59, 35.09], [-9.25, -2.07, 44.55], [-6.4, -5.36, 41.37], [-7.72, -3.88, 38.07], [-0.28, 0.23, 33.12], [-9.96, 1.64, 44.55], [-7.11, -1.66, 41.37], [-8.53, -0.0, 38.28], [-2.2, 3.34, 33.13], [-5.69, -3.3, 44.55], [-4.97, 4.52, 41.37], [-6.41, 6.17, 38.3], [-6.62, 0.94, 35.08], [-6.4, 0.4, 44.55], [-3.55, -2.89, 41.37], [-5.03, -1.06, 38.23], [-7.95, 4.58, 35.05], [-7.11, 4.11, 44.55], [-4.26, 0.81, 41.37], [-5.6, 2.64, 38.09], [-8.69, -2.11, 35.08], [-2.83, -0.83, 44.55], [-2.12, 6.98, 41.37], [-3.75, 8.61, 38.08], [-4.28, 5.62, 35.05], [-3.55, 2.87, 44.55], [-0.69, -0.42, 41.37], [-2.13, 1.22, 36.64], [-4.87, -2.82, 35.05], [-4.26, 6.58, 44.55], [-1.41, 3.28, 41.37], [-2.65, 4.89, 38.22], [-3.93, 0.12, 33.12]], "relaxed_positions_A": [[-4.28, -2.47, 6.65], [-6.42, -1.23, 7.19], [-6.42, -3.7, 8.97], [-4.28, -2.47, 10.63], [-6.42, -1.23, 11.46], [-4.28, -2.47, 13.4], [-6.42, -1.23, 14.26], [-6.42, -3.7, 15.94], [-4.28, -2.47, 17.62], [-6.42, -1.23, 18.48], [-4.28, -2.47, 20.41], [-6.42, -1.23, 21.27], [-6.42, -3.7, 22.95], [-4.28, -2.47, 24.63], [-6.42, -1.23, 25.49], [-4.28, -2.47, 27.42], [-6.43, -1.24, 28.29], [-6.44, -3.73, 30.01], [-4.32, -2.41, 31.74], [-6.61, -1.32, 32.79], [-6.42, 1.24, 6.65], [-8.56, 2.47, 7.19], [-8.55, 0.0, 8.97], [-6.42, 1.24, 10.63], [-8.55, 2.47, 11.46], [-6.42, 1.23, 13.4], [-8.55, 2.47, 14.26], [-8.55, 0.0, 15.94], [-6.42, 1.23, 17.62], [-8.55, 2.47, 18.48], [-6.42, 1.23, 20.41], [-8.55, 2.47, 21.27], [-8.55, 0.0, 22.95], [-6.42, 1.23, 24.63], [-8.55, 2.47, 25.49], [-6.42, 1.23, 27.42], [-8.54, 2.46, 28.29], [-8.55, -0.0, 30.07], [-6.29, 1.16, 31.78], [-8.37, 2.35, 32.79], [-2.14, 1.24, 6.65], [-4.28, 2.47, 7.19], [-4.28, 0.0, 8.97], [-2.14, 1.24, 10.63], [-4.28, 2.47, 11.46], [-2.14, 1.23, 13.4], [-4.28, 2.47, 14.26], [-4.28, 0.0, 15.94], [-2.14, 1.23, 17.62], [-4.28, 2.47, 18.48], [-2.14, 1.23, 20.41], [-4.28, 2.47, 21.27], [-4.28, 0.0, 22.95], [-2.14, 1.23, 24.63], [-4.28, 2.47, 25.49], [-2.14, 1.23, 27.42], [-4.29, 2.47, 28.24], [-4.26, -0.0, 29.83], [-2.14, 1.23, 31.44], [-5.39, 3.19, 33.38], [-4.28, 4.94, 6.65], [-6.42, 6.18, 7.19], [-6.42, 3.71, 8.97], [-4.28, 4.94, 10.63], [-6.42, 6.17, 11.46], [-4.28, 4.94, 13.4], [-6.42, 6.17, 14.26], [-6.42, 3.7, 15.94], [-4.28, 4.94, 17.62], [-6.42, 6.17, 18.48], [-4.28, 4.94, 20.41], [-6.42, 6.17, 21.27], [-6.42, 3.7, 22.95], [-4.28, 4.94, 24.63], [-6.42, 6.17, 25.49], [-4.28, 4.94, 27.42], [-6.42, 6.17, 28.3], [-6.38, 3.7, 30.01], [-4.19, 4.95, 31.73], [-6.41, 6.18, 32.68], [-8.56, 4.94, 6.65], [-8.56, -4.94, 7.19], [-8.55, -7.41, 8.97], [-8.55, 4.94, 10.63], [-8.55, -4.94, 11.46], [-8.55, 4.94, 13.4], [-8.55, -4.94, 14.26], [0.0, 0.0, 15.94], [-8.55, 4.94, 17.62], [-8.55, -4.94, 18.48], [-8.55, 4.94, 20.41], [-8.55, -4.94, 21.27], [0.0, 0.0, 22.95], [-8.55, 4.94, 24.63], [-8.55, -4.94, 25.49], [-8.55, 4.94, 27.42], [-8.54, -4.93, 28.24], [-0.01, 0.02, 29.83], [-8.58, 4.87, 31.74], [-7.38, -4.34, 33.38], [-8.56, -2.47, 6.65], [-2.14, 6.18, 7.19], [-2.14, 3.71, 8.97], [-8.55, -2.47, 10.63], [-2.14, 6.17, 11.46], [-8.55, -2.47, 13.4], [-2.14, 6.17, 14.26], [-2.14, 3.7, 15.94], [-8.55, -2.47, 17.62], [-2.14, 6.17, 18.48], [-8.55, -2.47, 20.41], [-2.14, 6.17, 21.27], [-2.14, 3.7, 22.95], [-8.55, -2.47, 24.63], [-2.14, 6.17, 25.49], [-8.55, -2.47, 27.42], [-2.14, 6.19, 28.29], [-2.15, 3.69, 29.83], [-8.68, -2.54, 31.79], [-2.12, 6.39, 32.79], [-2.14, 8.65, 6.65], [-2.14, -1.23, 7.19], [-4.28, 7.41, 8.97], [-2.14, 8.64, 10.63], [-2.14, -1.23, 11.46], [-2.14, 8.64, 13.4], [-2.14, -1.23, 14.26], [-4.28, 7.41, 15.94], [-2.14, 8.64, 17.62], [-2.14, -1.23, 18.48], [-2.14, 8.64, 20.41], [-2.14, -1.23, 21.27], [-4.28, 7.41, 22.95], [-2.14, 8.64, 24.63], [-2.14, -1.23, 25.49], [-2.14, 8.64, 27.42], [-2.14, -1.25, 28.24], [-4.29, 7.44, 30.01], [-2.13, 8.79, 31.79], [-4.34, 8.55, 33.4], [-8.55, -5.79, 44.63], [-7.83, 2.02, 41.46], [-9.35, 3.53, 38.29], [-1.78, 8.59, 35.08], [-9.26, -2.09, 44.63], [-6.41, -5.39, 41.46], [-7.73, -3.9, 38.09], [-0.28, 0.23, 33.15], [-9.97, 1.62, 44.63], [-7.12, -1.68, 41.46], [-8.55, -0.01, 38.33], [-2.21, 3.34, 33.15], [-5.69, -3.32, 44.63], [-4.98, 4.49, 41.46], [-6.41, 6.15, 38.35], [-6.63, 0.96, 35.08], [-6.41, 0.38, 44.63], [-3.56, -2.92, 41.46], [-5.08, -1.09, 38.29], [-7.97, 4.61, 35.04], [-7.12, 4.09, 44.63], [-4.27, 0.79, 41.46], [-5.6, 2.62, 38.11], [-8.68, -2.14, 35.07], [-2.84, -0.85, 44.63], [-2.13, 6.96, 41.46], [-3.77, 8.63, 38.1], [-4.28, 5.61, 35.04], [-3.56, 2.85, 44.63], [-0.7, -0.45, 41.46], [-2.13, 1.22, 36.77], [-4.86, -2.81, 35.03], [-4.27, 6.56, 44.63], [-1.42, 3.26, 41.46], [-2.66, 4.92, 38.28], [-3.93, 0.12, 33.14]], "largest_force_eV_per_A": 0.016}, "notes_on_the_results": {"warnings": ["The joined cell has rearranged, moving an atom of Cd in CaCd₂P₂ by 1.6 Å and an atom of Ca in Ca by 3.4 Å, and another search could end elsewhere.", "The crystals have begun to react or mix, and the values include that. These atoms have lost at least half of their shortest bonds to their own crystal, and are bonded to the other: 1 P of CaCd₂P₂ (from Cd to Ca)."]}, "run_times": ["structure search with the learned potential PET-MAD and D3 (176 atoms): 341 s on 16 vCPUs (AMD EPYC).", "r²SCAN+rVV10 potentials and edges of a bulk crystal in our DFT code (5 atoms): 6 s on 16 vCPUs (AMD EPYC).", "HSE06 band edges of a bulk crystal in our DFT code (5 atoms): 10 s on 16 vCPUs (AMD EPYC).", "r²SCAN+rVV10 relaxation of a slab in our DFT code, 2 runs (140 to 176 atoms): 301 to 661 s each on 16 vCPUs (AMD EPYC, Intel Xeon).", "r²SCAN+rVV10 single point of a slab in our DFT code, 2 runs (140 to 176 atoms): 211 to 231 s each on 60 vCPUs (AMD EPYC).", "r²SCAN+rVV10 relaxation of a slab in our DFT code (36 atoms): 64 s on 16 vCPUs (AMD EPYC).", "r²SCAN+rVV10 single point of a slab in our DFT code (36 atoms): 97 s on 16 vCPUs (AMD EPYC)."]}